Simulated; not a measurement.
{"material": "I4/mmm CaO₂(001) on Pnma Cd₂GeAs₄(001)", "family": "junctions of semiconductors and insulators", "design": {"substrate": "Cd2GeAs4", "film": "CaO2", "fit": 1}, "method": "One abrupt interface between two stoichiometric slabs in vacuum, at 0 K, with the film strained to the substrate. Indices are on the axes of each space group's standard setting. Each crystal was relaxed beforehand in r²SCAN+rVV10 in VASP. The learned potential PET-MAD ranked its faces and endings, and with D3 chose the arrangement, and but for magnetic metals and some other magnets set the film's thinning and inner displacements and each slab's far face, which DFT holds as they are. r²SCAN+rVV10 in our DFT code (PAW, 480 eV, dipole correction) relaxed up to 6 Å on each side of the interface, and the same atoms of each slab alone, for up to three pairs of endings. The values are those of the pair with the highest work of separation less the cost of its two cuts, which is the potential's less what the bare slabs gain in DFT. Band edges are those of the unstrained bulk crystals in HSE06, plus any spin–orbit shift, lined up by the atoms' potentials in each slab's middle, and followed to the interface along any field there. The spin–orbit shifts of Cd₂GeAs₄ are from r²SCAN in VASP.", "check_against_measurements": {"summary": "The valence offsets were compared with published measurements on 103 pairs, whatever face was measured, and the conduction offsets on 40, many of them derived from measured gaps. They were 0.91 and 0.93 eV off (root mean square). Half of the valence offsets were within 0.38 eV, but 19 missed by over 1 eV, and the worst by 3.9 eV. Sorted afterwards, those with a face that is said to be made neutral by a partly filled plane, or with a warning of a field, did no better than predicting no change, and those with a gap of over 6 eV were about 1.2 eV off. The work and the dipole are unchecked. About a fifth of the library was added after this comparison: most of its magnets, ordered alloys and semimetals, every crystal of over 24 atoms, and those with Pr, Nd or a noble gas.", "properties": {"valence offset": {"bar": "missed, with a mean error in a change of 0.92 eV, against a bar of 0.35 and 1.76 for predicting no change", "least_change_taken_as_resolved": "0.95 eV"}, "conduction offset": {"bar": "missed, with a mean error in a change of 0.70 eV, against a bar of 0.35 and 1.42 for predicting no change", "least_change_taken_as_resolved": "0.95 eV"}}}, "known_limit": "Our DFT code often warns that a k-mesh, which is shifted off Γ, lacks the crystal's symmetry. For 107 bulk crystals with that warning, the HSE06 gaps were within 0.1 eV of VASP's. Its effect on the slabs is untested.", "warnings": ["Only those faces of Cd₂GeAs₄ that have small cells were tried, so it may have one of lower energy.", "Nothing tests how far the two crystals would react in time, or whether this interface could be grown. Other faces, endings or oxygen contents can give very different values."], "caution": "Some of these results are doubtful; see the notes after them.", "substrate": {"formula": "Cd2GeAs4", "space_group": "Pnma", "lattice_lengths_A": [7.23, 7.416, 12.73], "face": "(001)", "cells_in_the_ending": 1, "outer_planes_before_relaxing": "As₂, Cd₂ at 0.6 Å, GeAs at 1.2 Å, As at 1.7 Å", "on_the_relaxed_bare_face": "each element's outermost atom lies at a depth of 0.0 Å for As, 1.2 Å for Cd and 1.3 Å for Ge", "hse06_gap_eV": 0.73, "r2scan_rvv10_gap_without_spin_orbit_coupling_eV": 0.57, "spin_orbit_coupling_included": true, "bare_ionisation_energy_eV": 4.81, "bare_electron_affinity_eV": 4.08}, "film": {"formula": "CaO2", "space_group": "I4/mmm", "lattice_lengths_A": [3.273, 3.273, 6.634], "face": "(001)", "cells_in_the_ending": 1, "outer_planes_before_relaxing": "O, Ca at 0.8 Å, O at 1.5 Å", "on_the_relaxed_bare_face": "each element's outermost atom lies at a depth of 0.0 Å for O and 0.8 Å for Ca", "note": "The lattice lengths are the unstrained crystal's, and the bare levels the strained film's.", "hse06_gap_eV": 5.02, "r2scan_rvv10_gap_without_spin_orbit_coupling_eV": 3.51, "spin_orbit_coupling_included": false, "bare_ionisation_energy_eV": 6.46, "bare_electron_affinity_eV": 1.44}, "fit": "5 cells of CaO₂(001) on 1 of Cd₂GeAs₄(001), with [2-10] along [100], in 53.6 Å² and 146 atoms; the film is strained by +1.3% and −1.2% in the plane and +0.2% along its normal", "values": {"valence_offset_eV": -1.82, "conduction_offset_eV": 2.46, "work_of_separation_J_per_m2": 0.82, "shortest_distance_across_A": 1.7, "interface_dipole_eV": -0.18, "alignment": "straddling (type I), with the lower conduction edge in Cd₂GeAs₄ and the higher valence edge in Cd₂GeAs₄"}, "standard_errors": {}, "definitions": {"valence_offset_eV": "The film's valence edge less the substrate's.", "conduction_offset_eV": "The film's conduction edge less the substrate's.", "work_of_separation_J_per_m2": "The energy to part the interface into two relaxed slabs, with the film still strained.", "shortest_distance_across_A": "The shortest distance between an atom of the substrate and one of the film.", "interface_dipole_eV": "How far joining raises the film's levels against the substrate's, from where a common vacuum level puts them."}, "search": ["the learned potential PET-MAD, with D3's dispersion, relaxed 32 placings, and has a work of separation of 0.81 J/m² for this one", "Cd₂GeAs₄ ends, before relaxing and in one cell of its face, in As₂, Cd₂ at 0.6 Å, GeAs at 1.2 Å, As at 1.7 Å", "CaO₂ ends, before relaxing and in one cell of its face, in O, Ca at 0.8 Å, O at 1.5 Å"], "other_endings": [], "bonding": "shortest distance across 1.70 Å (O–As, the film's atom first); contacts within 1.17 times their covalent radii and 0.7 Å of both atoms' shortest: O–As 1.9 per nm² at 1.70 Å, O–Cd 1.9 per nm² at 2.22 Å, Ca–As 1.9 per nm² at 3.18 Å", "structure": {"cell_A": [[7.23, 0.0, 0.0], [0.0, 7.416, 0.0], [0.0, 0.0, 57.6]], "symbols": "As As Cd Cd Ge As As As As Ge Cd Cd As As As As Cd Cd Ge As As As As Ge Cd Cd As As As As Cd Cd Ge As As As As Ge Cd Cd As As As As Cd Cd Ge As As As As Ge Cd Cd As As O Ca O O Ca O O Ca O O Ca O O Ca O O Ca O O Ca O O Ca O O Ca O O Ca O O Ca O O Ca O O Ca O O Ca O O Ca O O Ca O O Ca O O Ca O O Ca O O Ca O O Ca O O Ca O O Ca O O Ca O O Ca O O Ca O O Ca O O Ca O O Ca O O Ca O", "substrate_atoms": 56, "positions_from_the_learned_potential_A": [[0.28, 3.78, 6.74], [0.27, 7.35, 6.74], [2.63, 0.0, 7.88], [2.63, 3.7, 7.89], [6.76, 1.86, 8.05], [6.48, 5.56, 8.09], [4.38, 1.85, 8.62], [2.92, 5.56, 9.79], [0.81, 1.85, 10.17], [0.54, 5.56, 10.2], [4.31, 0.21, 10.82], [4.31, 3.51, 10.82], [6.9, 3.62, 11.39], [6.9, 0.08, 11.4], [3.29, 3.61, 13.28], [3.29, 0.1, 13.28], [0.67, 0.19, 13.85], [0.67, 3.52, 13.85], [4.19, 5.56, 14.45], [4.44, 1.85, 14.52], [6.56, 5.56, 14.99], [0.68, 1.85, 16.02], [2.79, 5.56, 16.48], [3.04, 1.85, 16.56], [6.56, 7.23, 17.16], [6.56, 3.9, 17.16], [3.94, 3.81, 17.73], [3.94, 7.32, 17.73], [0.33, 3.81, 19.64], [0.33, 7.32, 19.64], [2.95, 7.23, 20.21], [2.95, 3.9, 20.21], [6.65, 1.85, 20.82], [6.4, 5.56, 20.89], [4.29, 1.85, 21.36], [2.94, 5.56, 22.38], [0.83, 1.85, 22.85], [0.58, 5.56, 22.92], [4.28, 0.19, 23.52], [4.28, 3.52, 23.52], [6.91, 3.61, 24.1], [6.91, 0.1, 24.1], [3.26, 3.61, 25.95], [3.26, 0.09, 25.95], [0.65, 0.1, 26.59], [0.65, 3.55, 26.57], [4.19, 5.56, 27.09], [4.38, 1.84, 27.22], [6.54, 5.52, 27.75], [0.66, 1.9, 28.73], [2.78, 5.55, 29.07], [3.0, 1.77, 29.28], [6.15, 0.1, 29.55], [6.7, 3.93, 30.07], [4.0, 3.81, 30.28], [3.76, 7.26, 30.53], [1.93, 2.86, 50.86], [1.21, 0.64, 50.04], [1.93, 2.87, 49.35], [1.19, 0.65, 47.5], [1.92, 2.87, 46.74], [1.21, 0.65, 46.0], [1.93, 2.87, 44.18], [1.21, 0.65, 43.43], [1.93, 2.87, 42.68], [1.21, 0.65, 40.86], [1.93, 2.87, 40.11], [1.21, 0.65, 39.36], [1.93, 2.87, 37.54], [1.22, 0.72, 36.83], [1.9, 3.0, 36.04], [1.26, 0.85, 34.19], [2.07, 2.99, 33.3], [1.18, 0.65, 32.69], [3.37, 7.31, 50.86], [2.65, 5.09, 50.04], [3.38, 7.32, 49.35], [2.64, 5.1, 47.5], [3.37, 7.32, 46.74], [2.65, 5.1, 46.0], [3.38, 7.32, 44.18], [2.65, 5.1, 43.43], [3.38, 7.32, 42.68], [2.65, 5.1, 40.86], [3.38, 7.32, 40.11], [2.65, 5.1, 39.36], [3.38, 7.32, 37.54], [2.65, 5.18, 36.49], [3.44, 0.1, 36.06], [2.62, 5.24, 34.18], [3.38, 7.36, 33.7], [3.37, 4.23, 31.8], [6.27, 1.38, 50.86], [5.54, 6.57, 50.04], [6.27, 1.38, 49.35], [5.53, 6.58, 47.5], [6.26, 1.39, 46.74], [5.55, 6.58, 46.0], [6.27, 1.39, 44.18], [5.55, 6.58, 43.43], [6.27, 1.39, 42.68], [5.55, 6.58, 40.86], [6.27, 1.39, 40.11], [5.55, 6.58, 39.36], [6.27, 1.39, 37.54], [5.54, 6.61, 36.89], [6.32, 1.61, 36.06], [5.63, 6.64, 34.3], [6.29, 1.36, 33.63], [5.57, 6.56, 32.79], [0.48, 5.82, 50.86], [6.99, 3.6, 50.04], [0.49, 5.83, 49.35], [6.98, 3.61, 47.5], [0.48, 5.84, 46.74], [6.99, 3.61, 46.0], [0.48, 5.84, 44.18], [6.99, 3.61, 43.43], [0.48, 5.84, 42.68], [6.99, 3.61, 40.86], [0.48, 5.84, 40.11], [6.99, 3.61, 39.36], [0.48, 5.84, 37.54], [7.03, 3.66, 37.02], [0.44, 6.01, 36.06], [6.95, 3.67, 33.35], [0.55, 5.92, 33.61], [0.38, 4.11, 32.08], [4.82, 4.34, 50.86], [4.1, 2.12, 50.04], [4.82, 4.35, 49.35], [4.09, 2.13, 47.5], [4.81, 4.35, 46.74], [4.1, 2.13, 46.0], [4.82, 4.35, 44.18], [4.1, 2.13, 43.43], [4.82, 4.35, 42.68], [4.1, 2.13, 40.86], [4.82, 4.35, 40.11], [4.1, 2.13, 39.36], [4.82, 4.35, 37.54], [4.1, 2.22, 36.81], [4.95, 4.44, 36.05], [4.18, 2.29, 34.16], [4.72, 4.52, 33.65], [4.23, 1.83, 32.73]], "relaxed_positions_A": [[0.28, 3.78, 6.74], [0.27, 7.35, 6.74], [2.63, 0.0, 7.88], [2.63, 3.7, 7.89], [6.76, 1.86, 8.05], [6.48, 5.56, 8.09], [4.38, 1.85, 8.62], [2.92, 5.56, 9.79], [0.81, 1.85, 10.17], [0.54, 5.56, 10.2], [4.31, 0.21, 10.82], [4.31, 3.51, 10.82], [6.9, 3.62, 11.39], [6.9, 0.08, 11.4], [3.29, 3.61, 13.28], [3.29, 0.1, 13.28], [0.67, 0.19, 13.85], [0.67, 3.52, 13.85], [4.19, 5.56, 14.45], [4.44, 1.85, 14.52], [6.56, 5.56, 14.99], [0.68, 1.85, 16.02], [2.79, 5.56, 16.48], [3.04, 1.85, 16.56], [6.56, 7.23, 17.16], [6.56, 3.9, 17.16], [3.94, 3.81, 17.73], [3.94, 7.32, 17.73], [0.33, 3.81, 19.64], [0.33, 7.32, 19.64], [2.95, 7.23, 20.21], [2.95, 3.9, 20.21], [6.65, 1.85, 20.82], [6.4, 5.56, 20.89], [4.29, 1.85, 21.36], [2.94, 5.56, 22.38], [0.83, 1.85, 22.85], [0.58, 5.56, 22.92], [4.28, 0.19, 23.52], [4.28, 3.52, 23.52], [6.91, 3.61, 24.1], [6.91, 0.1, 24.1], [3.25, 3.59, 25.96], [3.27, 0.11, 25.98], [0.65, 0.15, 26.61], [0.63, 3.47, 26.58], [4.2, 5.55, 27.1], [4.39, 1.86, 27.25], [6.56, 5.52, 27.74], [0.64, 1.9, 28.82], [2.78, 5.56, 29.08], [3.0, 1.77, 29.31], [6.17, 0.02, 29.63], [6.7, 3.99, 30.1], [3.99, 3.82, 30.32], [3.73, 7.25, 30.56], [1.92, 2.86, 50.86], [1.2, 0.64, 50.04], [1.93, 2.87, 49.35], [1.19, 0.65, 47.5], [1.92, 2.87, 46.74], [1.2, 0.65, 46.0], [1.93, 2.88, 44.18], [1.2, 0.65, 43.43], [1.93, 2.88, 42.68], [1.2, 0.65, 40.86], [1.93, 2.88, 40.11], [1.2, 0.65, 39.36], [1.93, 2.88, 37.54], [1.22, 0.72, 36.79], [1.9, 2.98, 36.04], [1.26, 0.86, 34.23], [2.06, 2.99, 33.33], [1.18, 0.65, 32.74], [3.37, 7.31, 50.86], [2.65, 5.09, 50.04], [3.37, 7.32, 49.35], [2.64, 5.1, 47.5], [3.36, 7.32, 46.74], [2.65, 5.1, 46.0], [3.37, 7.33, 44.18], [2.65, 5.1, 43.43], [3.37, 7.32, 42.68], [2.65, 5.1, 40.86], [3.37, 7.32, 40.11], [2.65, 5.1, 39.36], [3.37, 7.33, 37.54], [2.65, 5.17, 36.48], [3.45, 0.08, 36.07], [2.61, 5.23, 34.2], [3.36, 7.36, 33.71], [3.34, 4.24, 31.84], [6.26, 1.38, 50.86], [5.54, 6.58, 50.04], [6.27, 1.39, 49.35], [5.53, 6.58, 47.5], [6.26, 1.39, 46.74], [5.54, 6.58, 46.0], [6.26, 1.39, 44.18], [5.54, 6.58, 43.43], [6.26, 1.39, 42.68], [5.54, 6.58, 40.86], [6.26, 1.39, 40.11], [5.54, 6.58, 39.36], [6.26, 1.39, 37.54], [5.54, 6.62, 36.87], [6.33, 1.61, 36.06], [5.61, 6.65, 34.3], [6.29, 1.37, 33.65], [5.57, 6.57, 32.8], [0.48, 5.83, 50.86], [6.99, 3.61, 50.04], [0.48, 5.84, 49.35], [6.97, 3.62, 47.5], [0.47, 5.84, 46.74], [6.99, 3.62, 46.0], [0.48, 5.84, 44.18], [6.99, 3.62, 43.43], [0.48, 5.84, 42.68], [6.99, 3.62, 40.86], [0.48, 5.84, 40.11], [6.99, 3.62, 39.36], [0.48, 5.84, 37.54], [7.03, 3.67, 37.02], [0.44, 5.99, 36.06], [6.94, 3.67, 33.38], [0.54, 5.92, 33.63], [0.38, 4.12, 32.12], [4.81, 4.35, 50.86], [4.09, 2.13, 50.04], [4.82, 4.36, 49.35], [4.08, 2.13, 47.5], [4.81, 4.36, 46.74], [4.1, 2.13, 46.0], [4.82, 4.36, 44.18], [4.1, 2.13, 43.43], [4.82, 4.36, 42.68], [4.09, 2.13, 40.86], [4.82, 4.36, 40.11], [4.1, 2.13, 39.36], [4.82, 4.36, 37.54], [4.1, 2.22, 36.76], [4.95, 4.43, 36.05], [4.18, 2.32, 34.21], [4.72, 4.53, 33.65], [4.22, 1.84, 32.78]], "largest_force_eV_per_A": 0.027}, "notes_on_the_results": {"warnings": ["The joined cell has rearranged, moving an atom of O in CaO₂ by 1.4 Å, and another search could end elsewhere.", "The crystals have begun to react or mix, and the values include that. These atoms have lost at least half of their shortest bonds to their own crystal, and are bonded to the other: 1 O of CaO₂ (from O to As).", "The comparison with measurements had no search of the whole zone, and took every spin–orbit shift from r²SCAN, so it doesn't test how the edges of Cd₂GeAs₄ and CaO₂ are found here."]}, "run_times": ["structure search with the learned potential PET-MAD and D3 (146 atoms): 316 s on 16 vCPUs (AMD EPYC).", "r²SCAN+rVV10 potentials and edges of a bulk crystal in our DFT code, 2 runs (3 to 28 atoms): 4 to 20 s each on 16 vCPUs (AMD EPYC).", "HSE06 band edges of a bulk crystal in our DFT code (28 atoms): 53 s on 60 vCPUs (AMD EPYC).", "HSE06 band edges of a bulk crystal in our DFT code (3 atoms): 6 s on 16 vCPUs (AMD EPYC).", "r²SCAN+rVV10 relaxation of a slab in our DFT code, 3 runs (56 to 146 atoms): 38 to 323 s each on 16 vCPUs (AMD EPYC, Intel Xeon).", "r²SCAN+rVV10 single point of a slab in our DFT code, 3 runs (56 to 146 atoms): 54 to 370 s each on 16 vCPUs (AMD EPYC).", "HSE06 band edges of Cd₂GeAs₄, at listed points and over the zone, in our DFT code (28 atoms): 30 s on 16 vCPUs (AMD EPYC).", "HSE06 band edges of CaO₂, at listed points and over the zone, in our DFT code (3 atoms): 11 s on 16 vCPUs (AMD EPYC)."]}